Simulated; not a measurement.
{"material": "P-43m Cu₃TaSe₄(110) on Fd-3m MgAl₂O₄(110)", "family": "junctions of semiconductors and insulators", "design": {"substrate": "MgAl2O4", "film": "Cu3TaSe4", "fit": 1}, "method": "One abrupt interface between two stoichiometric slabs in vacuum, at 0 K, with the film strained to the substrate. Indices are on the axes of each space group's standard setting. Each crystal was relaxed beforehand in r²SCAN+rVV10 in VASP. The learned potential PET-MAD ranked its faces and endings, and with D3 chose the arrangement, and but for magnetic metals and some other magnets set the film's thinning and inner displacements and each slab's far face, which DFT holds as they are. r²SCAN+rVV10 in our DFT code (PAW, 480 eV, dipole correction) relaxed up to 6 Å on each side of the interface, and the same atoms of each slab alone, for up to three pairs of endings. The values are those of the pair with the highest work of separation less the cost of its two cuts, which is the potential's less what the bare slabs gain in DFT. That pair's bare film is then compared, by its shape, with a table, made once beforehand, of the substrates that this library's calculations relaxed for the same cut of its face. Here the most like of them lies clearly above the lowest in a cell that tiles this one, of those with no more paired anions. So the film is also started from that lowest slab, strained to fit, and relaxed and run in the same way as the search's. It ends 0.12 J/m² lower, so the work of separation, the film's bare levels and the dipole are that film's. The field that carries the film's band edges to the interface in the joined cell is still fitted with the search's own film. Band edges are those of the unstrained bulk crystals in HSE06, plus any spin–orbit shift, lined up by the atoms' potentials in each slab's middle, and followed to the interface along any field there. The spin–orbit shifts of Cu₃TaSe₄ are from r²SCAN in VASP.", "check_against_measurements": {"summary": "The valence offsets were compared with published measurements on 103 pairs, whatever face was measured, and the conduction offsets on 40, many of them derived from measured gaps. They were 0.91 and 0.93 eV off (root mean square). Half of the valence offsets were within 0.38 eV, but 19 missed by over 1 eV, and the worst by 3.9 eV. Sorted afterwards, those with a face that is said to be made neutral by a partly filled plane, or with a warning of a field, did no better than predicting no change, and those with a gap of over 6 eV were about 1.2 eV off. The work and the dipole are unchecked. About a fifth of the library was added after this comparison: most of its magnets, ordered alloys and semimetals, every crystal of over 24 atoms, and those with Pr, Nd or a noble gas.", "properties": {"valence offset": {"bar": "missed, with a mean error in a change of 0.92 eV, against a bar of 0.35 and 1.76 for predicting no change", "least_change_taken_as_resolved": "0.95 eV"}, "conduction offset": {"bar": "missed, with a mean error in a change of 0.70 eV, against a bar of 0.35 and 1.42 for predicting no change", "least_change_taken_as_resolved": "0.95 eV"}}}, "known_limit": "Our DFT code often warns that a k-mesh, which is shifted off Γ, lacks the crystal's symmetry. For 107 bulk crystals with that warning, the HSE06 gaps were within 0.1 eV of VASP's. Its effect on the slabs is untested.", "warnings": ["Nothing tests how far the two crystals would react in time, or whether this interface could be grown. Other faces, endings or oxygen contents can give very different values."], "caution": "Some of these results are doubtful; see the notes after them.", "substrate": {"formula": "MgAl2O4", "space_group": "Fd-3m", "lattice_lengths_A": [8.062, 8.062, 8.062], "face": "(110)", "cells_in_the_ending": 1, "outer_planes_before_relaxing": "AlO, O at 0.3 Å, Mg₂Al₂O₄ at 1.6 Å, Al₂O₂ at 2.9 Å (the cut goes through a plane of Al₂O₂, and leaves it partly filled, with AlO)", "on_the_relaxed_bare_face": "each element's outermost atom lies at a depth of 0.0 Å for O, 0.3 Å for Al and 1.2 Å for Mg", "hse06_gap_eV": 7.27, "r2scan_rvv10_gap_without_spin_orbit_coupling_eV": 6.22, "spin_orbit_coupling_included": false, "bare_ionisation_energy_eV": 8.0, "bare_electron_affinity_eV": 0.73}, "film": {"formula": "Cu3TaSe4", "space_group": "P-43m", "lattice_lengths_A": [5.619, 5.619, 5.619], "face": "(110)", "cells_in_the_ending": 1, "outer_planes_before_relaxing": "CuSe, CuTaSe₂ at 2.0 Å (the cut goes through a plane of Cu₂Se₂, and leaves it partly filled, with CuSe)", "on_the_relaxed_bare_face": "each element's outermost atom lies at a depth of 0.0 Å for Se, 1.9 Å for Ta and 1.9 Å for Cu", "note": "The lattice lengths are the unstrained crystal's, and the bare levels the strained film's.", "hse06_gap_eV": 2.39, "r2scan_rvv10_gap_without_spin_orbit_coupling_eV": 1.74, "spin_orbit_coupling_included": true, "bare_ionisation_energy_eV": 7.14, "bare_electron_affinity_eV": 4.75}, "fit": "1 cell of Cu₃TaSe₄(110) on 1 of MgAl₂O₄(110), with [001] along [1-10], in 46.0 Å² and 138 atoms; the film is strained by +1.4% and +1.4% in the plane and −0.9% along its normal", "values": {"valence_offset_eV": 3.58, "conduction_offset_eV": -1.3, "work_of_separation_J_per_m2": 0.89, "shortest_distance_across_A": 2.03, "interface_dipole_eV": 2.72, "alignment": "straddling (type I), with the lower conduction edge in Cu₃TaSe₄ and the higher valence edge in Cu₃TaSe₄"}, "standard_errors": {}, "definitions": {"valence_offset_eV": "The film's valence edge less the substrate's.", "conduction_offset_eV": "The film's conduction edge less the substrate's.", "work_of_separation_J_per_m2": "The energy to part the interface into two relaxed slabs, with the film still strained.", "shortest_distance_across_A": "The shortest distance between an atom of the substrate and one of the film.", "interface_dipole_eV": "How far joining raises the film's levels against the substrate's, from where a common vacuum level puts them."}, "search": ["the learned potential PET-MAD, with D3's dispersion, relaxed 32 placings, and has a work of separation of 1.10 J/m² for this one, against its own bare slabs", "MgAl₂O₄ ends, before relaxing and in one cell of its face, in AlO, O at 0.3 Å, Mg₂Al₂O₄ at 1.6 Å, Al₂O₂ at 2.9 Å (the cut goes through a plane of Al₂O₂, and leaves it partly filled, with AlO)", "Cu₃TaSe₄ ends, before relaxing and in one cell of its face, in CuSe, CuTaSe₂ at 2.0 Å (the cut goes through a plane of Cu₂Se₂, and leaves it partly filled, with CuSe)"], "other_endings": [], "bonding": "shortest distance across 2.03 Å (Cu–O, the film's atom first); contacts within 1.17 times their covalent radii and 0.7 Å of both atoms' shortest: Cu–O 2.2 per nm² at 2.03 Å, Ta–O 2.2 per nm² at 2.11 Å, Se–Al 2.2 per nm² at 2.51 Å, Se–Mg 2.2 per nm² at 2.68 Å", "structure": {"cell_A": [[5.7, 0.0, 0.0], [0.0, 8.062, 0.0], [0.0, 0.0, 53.76]], "symbols": "O Al O Mg Mg Al Al O O O O O O Al Al O O Mg Mg Al Al O O O O O O Al Al O O Mg Mg Al Al O O O O O O Al Al O O Mg Mg Al Al O O O O O O Al Al O O Mg Mg Al Al O O O O O O Al Al O O Mg Mg Al Al O O O O O O Al Al O O Mg Mg Al Al O O O O O Al O Se Cu Cu Ta Se Se Se Cu Cu Se Cu Ta Se Se Se Cu Cu Se Cu Ta Se Se Se Cu Cu Se Cu Ta Se Se Se Cu Cu Se Cu Ta Se Se Cu Se", "substrate_atoms": 98, "positions_from_the_learned_potential_A": [[3.7, 4.55, 6.9], [3.01, 3.0, 7.23], [2.93, 1.2, 7.1], [2.95, 5.98, 8.1], [5.48, 4.13, 8.15], [1.57, 0.89, 8.38], [4.17, 0.88, 8.52], [4.21, 2.74, 8.56], [4.38, 7.2, 8.42], [1.48, 2.97, 8.16], [1.4, 7.17, 8.31], [2.78, 1.15, 9.72], [0.07, 0.91, 9.44], [0.06, 6.99, 9.59], [2.87, 3.04, 9.87], [2.86, 4.9, 9.85], [0.0, 5.12, 9.82], [0.01, 1.99, 11.1], [2.85, 7.97, 11.21], [4.29, 5.06, 11.14], [1.42, 5.05, 11.13], [1.26, 6.92, 11.13], [1.56, 3.14, 11.16], [4.46, 6.94, 11.15], [4.14, 3.13, 11.21], [5.7, 5.15, 12.41], [2.85, 4.93, 12.41], [2.85, 3.02, 12.57], [5.7, 7.05, 12.57], [0.0, 0.9, 12.72], [2.85, 1.12, 12.72], [2.85, 6.05, 13.99], [5.7, 4.03, 13.99], [1.43, 1.01, 13.99], [4.28, 1.01, 13.99], [4.12, 2.91, 13.99], [4.43, 7.16, 13.99], [1.58, 2.91, 13.99], [1.27, 7.16, 13.99], [2.85, 1.12, 15.26], [5.7, 0.9, 15.26], [0.0, 7.05, 15.42], [2.85, 3.02, 15.42], [2.85, 4.93, 15.57], [5.7, 5.15, 15.57], [5.7, 2.02, 16.84], [2.85, 0.0, 16.84], [4.28, 5.04, 16.84], [1.43, 5.04, 16.84], [1.27, 6.95, 16.84], [1.58, 3.13, 16.84], [4.43, 6.95, 16.84], [4.12, 3.13, 16.84], [0.0, 5.15, 18.12], [2.85, 4.93, 18.12], [2.85, 3.02, 18.27], [0.0, 7.05, 18.27], [5.7, 0.9, 18.42], [2.85, 1.12, 18.42], [2.85, 6.05, 19.69], [0.0, 4.03, 19.69], [1.43, 1.01, 19.69], [4.28, 1.01, 19.69], [4.12, 2.91, 19.69], [4.43, 7.16, 19.69], [1.58, 2.91, 19.69], [1.27, 7.16, 19.69], [2.85, 1.12, 20.97], [0.0, 0.9, 20.97], [0.0, 7.05, 21.12], [2.85, 3.02, 21.12], [2.85, 4.93, 21.27], [0.0, 5.15, 21.27], [0.0, 2.03, 22.53], [2.85, 7.99, 22.49], [4.28, 5.05, 22.54], [1.42, 5.05, 22.54], [1.25, 6.94, 22.53], [1.57, 3.15, 22.54], [4.45, 6.93, 22.52], [4.13, 3.15, 22.54], [5.7, 5.12, 23.85], [2.84, 4.92, 23.85], [2.85, 3.08, 23.91], [5.7, 7.0, 24.04], [0.01, 0.98, 24.2], [2.83, 1.21, 23.95], [2.83, 6.02, 25.5], [5.67, 4.06, 25.49], [1.54, 0.91, 25.21], [4.17, 0.96, 25.16], [4.13, 2.85, 25.4], [4.29, 7.25, 25.17], [1.49, 2.79, 25.47], [1.34, 7.23, 25.26], [2.94, 1.03, 26.57], [2.8, 2.91, 26.74], [2.87, 4.67, 26.96], [5.18, 5.14, 46.86], [3.93, 7.01, 46.39], [0.84, 4.93, 44.85], [3.69, 4.9, 44.91], [2.26, 6.95, 44.78], [2.26, 2.96, 44.93], [5.11, 0.88, 42.93], [3.64, 2.86, 42.94], [3.75, 6.9, 42.87], [5.08, 4.86, 42.9], [0.83, 0.88, 40.94], [3.68, 0.88, 40.94], [2.27, 2.87, 40.94], [2.26, 6.95, 40.94], [5.11, 4.91, 38.99], [3.71, 6.92, 38.97], [3.71, 2.89, 38.97], [5.11, 0.88, 38.95], [0.83, 4.91, 37.0], [3.68, 4.91, 37.0], [2.27, 6.9, 37.0], [2.26, 2.92, 37.0], [5.11, 0.88, 35.06], [3.71, 2.89, 35.04], [3.71, 6.92, 35.03], [5.11, 4.91, 35.01], [0.83, 0.88, 33.07], [3.68, 0.88, 33.07], [2.27, 2.87, 33.07], [2.26, 6.95, 33.07], [4.96, 4.81, 31.08], [3.8, 6.85, 31.19], [3.65, 2.83, 31.04], [5.12, 0.85, 31.08], [0.84, 4.87, 29.37], [3.6, 5.03, 28.9], [2.21, 6.96, 29.43], [2.18, 2.87, 29.16], [3.68, 7.56, 27.7], [5.5, 5.83, 27.47]], "relaxed_positions_A": [[3.7, 4.55, 6.9], [3.01, 3.0, 7.23], [2.93, 1.2, 7.1], [2.95, 5.98, 8.1], [5.48, 4.13, 8.15], [1.57, 0.89, 8.38], [4.17, 0.88, 8.52], [4.21, 2.74, 8.56], [4.38, 7.2, 8.42], [1.48, 2.97, 8.16], [1.4, 7.17, 8.31], [2.78, 1.15, 9.72], [0.07, 0.91, 9.44], [0.06, 6.99, 9.59], [2.87, 3.04, 9.87], [2.86, 4.9, 9.85], [0.0, 5.12, 9.82], [0.01, 1.99, 11.1], [2.85, 7.97, 11.21], [4.29, 5.06, 11.14], [1.42, 5.05, 11.13], [1.26, 6.92, 11.13], [1.56, 3.14, 11.16], [4.46, 6.94, 11.15], [4.14, 3.13, 11.21], [5.7, 5.15, 12.41], [2.85, 4.93, 12.41], [2.85, 3.02, 12.57], [5.7, 7.05, 12.57], [0.0, 0.9, 12.72], [2.85, 1.12, 12.72], [2.85, 6.05, 13.99], [5.7, 4.03, 13.99], [1.43, 1.01, 13.99], [4.28, 1.01, 13.99], [4.12, 2.91, 13.99], [4.43, 7.16, 13.99], [1.58, 2.91, 13.99], [1.27, 7.16, 13.99], [2.85, 1.12, 15.26], [5.7, 0.9, 15.26], [0.0, 7.05, 15.42], [2.85, 3.02, 15.42], [2.85, 4.93, 15.57], [5.7, 5.15, 15.57], [5.7, 2.02, 16.84], [2.85, 0.0, 16.84], [4.28, 5.04, 16.84], [1.43, 5.04, 16.84], [1.27, 6.95, 16.84], [1.58, 3.13, 16.84], [4.43, 6.95, 16.84], [4.12, 3.13, 16.84], [0.0, 5.15, 18.12], [2.85, 4.93, 18.12], [2.85, 3.02, 18.27], [0.0, 7.05, 18.27], [5.7, 0.9, 18.42], [2.85, 1.12, 18.42], [2.85, 6.05, 19.69], [0.0, 4.03, 19.69], [1.43, 1.01, 19.69], [4.28, 1.01, 19.69], [4.12, 2.91, 19.69], [4.43, 7.16, 19.69], [1.58, 2.91, 19.69], [1.27, 7.16, 19.69], [2.85, 1.12, 20.97], [0.0, 0.9, 20.97], [0.0, 7.05, 21.12], [2.85, 3.02, 21.12], [2.85, 4.93, 21.27], [0.0, 5.15, 21.27], [0.0, 2.03, 22.54], [2.85, 7.99, 22.5], [4.28, 5.05, 22.55], [1.42, 5.05, 22.55], [1.25, 6.94, 22.53], [1.57, 3.16, 22.54], [4.45, 6.93, 22.51], [4.13, 3.15, 22.54], [5.7, 5.11, 23.85], [2.84, 4.92, 23.85], [2.85, 3.08, 23.93], [5.7, 7.01, 24.04], [0.01, 0.98, 24.2], [2.83, 1.21, 23.96], [2.84, 6.02, 25.52], [5.67, 4.07, 25.51], [1.55, 0.91, 25.22], [4.17, 0.96, 25.16], [4.13, 2.85, 25.41], [4.28, 7.26, 25.16], [1.49, 2.8, 25.48], [1.35, 7.23, 25.25], [2.95, 1.03, 26.59], [2.8, 2.91, 26.75], [2.88, 4.66, 26.98], [5.19, 5.07, 46.93], [3.94, 6.94, 46.46], [0.85, 4.87, 44.92], [3.7, 4.83, 44.99], [2.27, 6.88, 44.85], [2.27, 2.89, 45.01], [5.11, 0.81, 43.0], [3.65, 2.8, 43.01], [3.76, 6.83, 42.94], [5.09, 4.8, 42.98], [0.84, 0.81, 41.01], [3.69, 0.81, 41.01], [2.28, 2.8, 41.01], [2.27, 6.89, 41.01], [5.12, 4.84, 39.07], [3.71, 6.86, 39.05], [3.72, 2.83, 39.04], [5.12, 0.81, 39.02], [0.84, 4.85, 37.08], [3.69, 4.84, 37.08], [2.28, 6.83, 37.08], [2.27, 2.86, 37.08], [5.12, 0.81, 35.13], [3.71, 2.83, 35.11], [3.72, 6.86, 35.11], [5.12, 4.84, 35.09], [0.84, 0.81, 33.14], [3.69, 0.81, 33.14], [2.28, 2.8, 33.14], [2.27, 6.89, 33.14], [4.93, 4.75, 31.11], [3.76, 6.81, 31.23], [3.64, 2.73, 31.11], [5.12, 0.8, 31.15], [0.82, 4.9, 29.39], [3.61, 5.07, 28.92], [2.2, 6.98, 29.46], [2.18, 2.9, 29.18], [3.67, 7.58, 27.73], [5.48, 5.88, 27.48]], "largest_force_eV_per_A": 0.064}, "notes_on_the_results": {"warnings": ["MgAl₂O₄'s bare levels, and so the dipole, are those of its partly filled plane, and may be far from a real surface's. So may the line-up, where the crystals hardly bond.", "Cu₃TaSe₄'s bare levels, and so the dipole, are those of its partly filled plane, and may be far from a real surface's. So may the line-up, where the crystals hardly bond.", "Alone, the slab of Cu₃TaSe₄ has rearranged, moving an atom of Cu by 3.9 Å. Its bare levels are that slab's, and the work is measured against it.", "The joined cell is the search's own, and wasn't started again from the lower bare film, so it may not be the lowest. A lower one would have a higher work, and could have another line-up and dipole.", "The comparison with measurements had each search's own bare slabs and joined cell, so it doesn't test a work that is found this way."]}, "run_times": ["structure search with the learned potential PET-MAD and D3 (138 atoms): 423 s on 16 vCPUs (AMD EPYC).", "r²SCAN+rVV10 potentials and edges of a bulk crystal in our DFT code, 2 runs (8 to 14 atoms): 4 to 5 s each on 16 vCPUs (AMD EPYC).", "HSE06 band edges of a bulk crystal in our DFT code, 2 runs (8 to 14 atoms): 11 to 12 s each on 16 vCPUs (AMD EPYC, Intel Xeon).", "r²SCAN+rVV10 relaxation of a slab in our DFT code, 3 runs (40 to 138 atoms): 46 to 430 s each on 16 vCPUs (AMD EPYC, Intel Xeon).", "r²SCAN+rVV10 single point of a slab in our DFT code, 3 runs (40 to 138 atoms): 26 to 440 s each on 16 vCPUs (AMD EPYC, Intel Xeon).", "r²SCAN+rVV10 relaxation of the film that starts from the table's slab in our DFT code (40 atoms): 70 s on 16 vCPUs (Intel Xeon).", "r²SCAN+rVV10 single point of the film that starts from the table's slab in our DFT code (40 atoms): 78 s on 16 vCPUs (Intel Xeon).", "HSE06 band edges of MgAl₂O₄, at listed points and over the zone, in our DFT code (14 atoms): 17 s on 16 vCPUs (AMD EPYC).", "HSE06 band edges of Cu₃TaSe₄, at listed points and over the zone, in our DFT code (8 atoms): 18 s on 16 vCPUs (AMD EPYC)."]}